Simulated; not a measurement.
{"formula": "Sr2Sc2Si2O", "space_group": "I4/mmm", "property": "core-level binding energy in X-ray photoemission", "of": {"line": "O 1s"}, "method": {"name": "HSE06 without the valence electrons' spin–orbit coupling, with a core electron lifted to the Fermi level on one atom in a supercell of 63 atoms, and the valence electrons relaxed (ΔSCF)", "program": "dft", "known_error": "In our tests without moments, this calculation in HSE06 missed 25 measured lines of B to Ti by 0.45 eV on average, mostly on the low side."}, "notes": ["The energies are the calculation's own, with no measured line to set their scale. In the supercell, the DFT code's search for a lower state of the electrons was off. Satellites, vibrations and surfaces are left out."], "caution": "Some of these results are doubtful; see the notes after them.", "values": {"binding_energy_from_the_fermi_level_eV": 530.33, "counted_from": "the Fermi level"}, "structure": {"cell": {"a": 4.388, "c": 16.301}, "sites": [["Sr", "4e", 0, 0, 0.17], ["Sc", "4c", 0, 0.5, 0], ["Si", "4e", 0, 0, 0.3839], ["O", "2a", 0, 0, 0]], "relaxed_in": "r²SCAN", "starting_structure": "a guess, made by putting other elements into another crystal's structure, and relaxing or resizing it with learned potentials"}, "ground_state": {"method": "r²SCAN", "program": "dft", "energy_above_hull_meV_per_atom": 0, "magnetic_order": "none"}, "notes_on_the_results": {"notes": ["The crystal has few states at the Fermi level, so the lifted electron may raise that level in the supercell, and the energy with it. In r²SCAN such crystals' lines lay up to 0.8 eV above those with the electron taken out.", "The same calculation in plain r²SCAN gives 530.94 eV. Part of that difference is the core's own, and alike in all of the element's crystals.", "The remaining notes are on the crystal's structure and ground state.", "The ground state's bands, in r²SCAN, touch or overlap only slightly, and that functional can close a real gap."]}, "run_times": {"this_property": ["HSE06 single point (7 atoms, 144 k-points): 10 s on 16 vCPUs (AMD EPYC).", "HSE06 ΔSCF core-level binding energy from a ground state and a spin-polarised core-hole run (63 atoms, 16 k-points): 23 min on 32 vCPUs (Intel Xeon).", "r²SCAN single point (7 atoms, 144 k-points): 9 s on 4 vCPUs (Intel Xeon).", "r²SCAN ΔSCF core-level binding energy from a ground state and a spin-polarised core-hole run (63 atoms, 16 k-points): 77 s on 16 vCPUs (Intel Xeon).", "Together these used 12 vCPU-hours."]}}